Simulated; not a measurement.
{"formula": "Al2B12H12", "space_group": "Fm-3", "property": "Bader charges", "method": {"name": "r²SCAN, with Bader's analysis of the density", "program": "our DFT code", "known_error": "In our tests on over 100 crystals, our DFT code's and VASP's mean charges of an element differed by 0.01 e in the median, and by about 0.3 e at most, in perchlorates, where our DFT code's match a calculation with all the electrons."}, "notes": ["A Bader charge is not an oxidation state: in a salt it's usually smaller, and in an alloy it also counts how the atoms share the space.", "Our own script averages the atoms' charges, and gives any maximum of the density on a bond between two like atoms of a non-metal or metalloid to those atoms.", "The remaining notes are on the crystal's structure and ground state.", "In a crystal of molecules, the gap in r²SCAN was typically 35 to 45% narrower than by G₀W₀ in our tests."], "structure": {"cell": {"a": 10.459}, "sites": [["Al", "8c", 0.25, 0.25, 0.25], ["B", "48h", 0, 0.0842, 0.1376], ["H", "48h", 0, 0.1427, 0.2364]], "relaxed_in": "r²SCAN", "starting_structure": "a guess, made by putting other elements into another crystal's structure, and relaxing or resizing it with learned potentials"}, "values": {"mean_charges_e": {"Al": 0.87, "B": 0.5, "H": -0.64}, "mean_basin_volumes_Å3": {"Al": 25.9, "B": 6.6, "H": 10.6}}, "ground_state": {"method": "r²SCAN", "program": "our DFT code", "energy_above_hull_meV_per_atom": 59, "magnetic_order": "none"}, "notes_on_the_results": {"notes": ["The basins leave out 10% of the cell, where the density is under 0.001 electrons per bohr³."]}, "run_times": {"this_property": ["Our DFT code, r²SCAN single point with Bader charges (26 atoms, 5×5×5 k-mesh): 32 s on 4 vCPUs (Intel Xeon)."]}}